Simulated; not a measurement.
{"title": "Diffusion of N through Ta, as an interstitial", "series": ["Light impurities in Ta, between the sites", "N in elemental metals, between the sites"], "method": "Plane-wave PAW DFT in VASP 6.6.1, in a neutral periodic cell of the ideal crystal, of fixed size, with no spin–orbit coupling. The supercells have no spin, though PBEsol tested the guest's main structures for a moment. The learned potentials PET-OMat-S 1.0 and PET-MAD-S 1.6 proposed structures and shaped the optimiser's steps, and give none of the values. r²SCAN relaxed them with quicker settings: a coarse 2×2×2 k-mesh, a smearing of 0.2 eV, a cutoff of 400 eV, and softer PAW datasets, some with fewer semicore shells. Those also gave the guest's force constants, by central differences with the host held still. Its final energies are single points at 500 eV, with the recommended or harder datasets, on a 4×4×4 mesh in the coarse mesh's density (Harris's energy), extrapolated from a smearing of 0.1 eV to none. For those each structure was given any symmetry that it had within 0.1 Å, and stretched to those datasets' lattice, which was relaxed at 800 eV. r²SCAN+rVV10, PBEsol and RPBE gave single points at those structures on the coarse mesh, stretched to each one's own lattice (for r²SCAN+rVV10 only to first order, by the pressure), and take r²SCAN's correction for the mesh and its force constants. Each relaxed its own gases and elements.", "search": "Between them the potentials found 2 forms and tried 28 paths. r²SCAN's runs on those that could matter numbered 3 for single points, 1 for relaxations and 1 for searches for saddles. Each new saddle that converged was followed down to its ends. Twenty random cases were searched again, harder and from another seed but with the same potentials. They gave no path that was over 0.02 eV (1%) lower. The guest may push out a host atom that stays near, but the crystal has no other defect. In a real film, grain boundaries are often much faster than the lattice.", "definitions": "A migration barrier is the highest saddle of the lowest path found on which the guest can travel without end in those directions, over its lowest form. Directions are on the conventional cell's three axes. The diffusivity is a lone interstitial's, from harmonic transition-state theory for each hop found, summed over the crystal's network of them. It counts only the guest's own vibrations, and leaves out the host's, tunnelling, recrossing, expansion, melting and changes of phase. The theory fails where a barrier is under a few kT, and an error of 0.1 eV is 0.75 decades at 400 °C. The activation energy and D₀ are those of the tangent to ln D against 1/kT. The permeability is the interstitials' steady flux times a film's thickness, with 1 bar of each named gas on one side and no guest on the other. It assumes a dilute solution, surfaces in equilibrium with the gases, and that no compound of the guest forms, so under a reactive gas it's only a coefficient, to be scaled down to the guest's real activity. A relaxation volume is the defect's swelling of the crystal at a fixed shape: the rise in the cell's pressure times its volume, over the bulk modulus for an even scaling of the perfect crystal. A free crystal's can differ much where the crystal is anisotropic or its atoms shift under pressure, and a small one even in sign. The strain energy is roughly what the even swelling would release, and hasn't been taken off.", "known_errors": "The main method was set against measurements of B, C, N or O in metals, few of which are the metals of chips: 17 activation energies were off by 11% on average (0.16 eV, at worst 0.59, and 8 too high), and their changes between hosts by 43%, with the right sign in 26 of the 27 large ones; 14 diffusivities were off by 1.3 decades on average (at worst 2.8, and 2 too high). That missed our marks for the diffusivities. Any other quantity here is unchecked. In tests, a still finer mesh moved barriers by up to 0.04 eV (3%) in eight cases, harder datasets at 600 eV by up to 0.01 eV (1%) in six, and a self-consistent density by as much in five. The fine mesh's own correction can be 0.2 eV (about 10%), so the path that the coarse one chose may not be quite the lowest. The cell's size wasn't tested. Relaxation volumes come from the coarse mesh, and were up to 12% off for five interstitials, and probably about 20% for copper's vacancy, though one doubtful test gave 50%. A hop that seemed to lie well under the highest had only one single point, which can miss its top.", "host": {"name": "Ta", "structure": "body-centred cubic", "space_group": "Im-3m (229)", "r²SCAN lattice constants, Å": [3.308, 3.308, 3.308], "r²SCAN bulk modulus, under a uniform stretch with no relaxation, GPa": 202, "supercell": "108 sites, about 14 Å or more from their images"}, "traps": "In r²SCAN, a vacancy binds this guest by 0.32 eV. Such traps lower the effective diffusivity, but not the steady permeation by interstitials.", "values": {"migration barrier in all three dimensions, eV": {"static": {"r²SCAN": 1.51, "r²SCAN+rVV10": 1.54, "PBEsol": 1.51, "RPBE": 1.36}, "with zero-point energies": {"r²SCAN": 1.48, "r²SCAN+rVV10": 1.5, "PBEsol": 1.48, "RPBE": 1.33}}, "agreement": "r²SCAN, r²SCAN+rVV10, PBEsol and RPBE put the lowest static barrier from 1.36 to 1.54 eV, a spread of 12% of r²SCAN's value.", "diffusivity": {"log₁₀ D, with D in m²/s": {"100 °C": {"r²SCAN": -26.9, "r²SCAN+rVV10": -27.3, "PBEsol": -26.9, "RPBE": -24.9}, "400 °C": {"r²SCAN": -17.8, "r²SCAN+rVV10": -18.1, "PBEsol": -17.8, "RPBE": -16.7}, "800 °C": {"r²SCAN": -13.7, "r²SCAN+rVV10": -13.8, "PBEsol": -13.7, "RPBE": -13.0}}, "activation energy at 400 °C, eV": {"r²SCAN": 1.5, "r²SCAN+rVV10": 1.53, "PBEsol": 1.5, "RPBE": 1.35}, "log₁₀ D₀ at 400 °C, with D₀ in m²/s": {"r²SCAN": -6.6, "r²SCAN+rVV10": -6.6, "PBEsol": -6.6, "RPBE": -6.6}}, "log₁₀ of the permeability, in atoms m⁻¹ s⁻¹": {"under N₂": {"100 °C": {"r²SCAN": 37.4, "r²SCAN+rVV10": 38.9, "PBEsol": 35.1, "RPBE": 29.2}, "400 °C": {"r²SCAN": 28.8, "r²SCAN+rVV10": 29.6, "PBEsol": 27.5, "RPBE": 24.2}, "800 °C": {"r²SCAN": 24.9, "r²SCAN+rVV10": 25.4, "PBEsol": 24.1, "RPBE": 22.0}}, "under NH₃ and H₂": {"100 °C": {"r²SCAN": 34.2, "r²SCAN+rVV10": 35.6, "PBEsol": 28.5, "RPBE": 28.1}, "400 °C": {"r²SCAN": 29.6, "r²SCAN+rVV10": 30.3, "PBEsol": 26.4, "RPBE": 26.2}, "800 °C": {"r²SCAN": 27.6, "r²SCAN+rVV10": 28.1, "PBEsol": 25.7, "RPBE": 25.5}}}}, "the lowest form, in r²SCAN": {"form": "The guest lies 1.65 Å from the nearest site, which is one of Ta.", "guest's nearest atoms' distances, Å": {"Ta": [2.03, 2.03, 2.23, 2.23, 2.23, 2.23]}, "guest's Bader charge, e": -1.78, "guest's Bader volume, Å³": 9.6, "quanta of the guest's vibrations, meV": [57, 57, 94], "relaxation volume, Å³": 6.9, "strain energy of the fixed cell, eV": 0.02, "atoms around the guest (x y z from it, Å)": "Ta -2.03 0.00 0.00; Ta 2.03 0.00 0.00; Ta 0.00 -1.58 -1.58; Ta 0.00 1.58 -1.58; Ta 0.00 -1.58 1.58; Ta 0.00 1.58 1.58; Ta 1.68 0.00 -3.30; Ta 1.68 -3.30 0.00"}, "the highest saddle for travel in all three dimensions, in r²SCAN": {"on a hop in which": "the guest moves 1.65 Å", "form": "The guest lies 1.85 Å from the nearest site, which is one of Ta.", "guest's nearest atoms' distances, Å": {"Ta": [2.02, 2.02, 2.02, 2.02]}, "guest's Bader charge, e": -1.64, "guest's Bader volume, Å³": 10.1, "quanta of the guest's vibrations across the path, meV": [72, 72], "relaxation volume, Å³": 9.3, "strain energy of the fixed cell, eV": 0.03, "atoms around the guest (x y z from it, Å)": "Ta -1.83 -0.87 0.00; Ta 0.00 0.87 -1.83; Ta 1.83 -0.87 0.00; Ta 0.00 0.87 1.83; Ta 0.00 -2.51 -1.71; Ta 0.00 -2.51 1.71; Ta -1.71 2.51 0.00; Ta 1.71 2.51 0.00"}, "path": {"about": "These hops can be repeated without end, with any steps between forms that differ by under 0.35 Å, which are taken to have no barrier and aren't listed. Energies here are r²SCAN's with the quicker settings, which can be 0.1 eV or more off, over form A, which is the lowest. A form with no energy wasn't fully relaxed in DFT, and its shape may be a learned potential's.", "forms": {"A": {"energy, eV": 0.0, "form": "The guest lies 1.65 Å from the nearest site, which is one of Ta.", "guest's nearest atoms' distances, Å": {"Ta": [2.03, 2.03, 2.23, 2.23, 2.23, 2.23]}}}, "hops": [{"from": "A", "to": "A", "in which": "the guest moves 1.65 Å", "top, eV": 1.53}]}, "run_times": ["a perfect crystal, relaxed in r²SCAN in VASP, 3 runs (1 atoms): 37 to 83 s each on 32 vCPUs (AMD EPYC, Intel Xeon).", "a perfect crystal, relaxed in PBEsol in VASP, 2 runs (1 atoms): 37 to 65 s each on 32 vCPUs (AMD EPYC, Intel Xeon).", "a perfect crystal, relaxed in RPBE in VASP, 2 runs (1 atoms): 53 to 56 s each on 32 vCPUs (AMD EPYC).", "a perfect crystal, relaxed in r²SCAN+rVV10 in VASP, 2 runs (1 atoms): 51 to 73 s each on 32 vCPUs (AMD EPYC).", "a reference gas, relaxed in r²SCAN in VASP, with its vibrations, 3 runs (2 to 4 atoms): 197 to 542 s each on 16 vCPUs (AMD EPYC).", "a reference gas, relaxed in PBEsol in VASP, with its vibrations, 3 runs (2 to 4 atoms): 131 to 211 s each on 16 vCPUs (AMD EPYC).", "a reference gas, relaxed in RPBE in VASP, with its vibrations, 3 runs (2 to 4 atoms): 90 to 210 s each on 16 vCPUs (AMD EPYC).", "a reference gas, relaxed in r²SCAN+rVV10 in VASP, with its vibrations, 3 runs (2 to 4 atoms): 550 to 1,448 s each on 16 vCPUs (AMD EPYC).", "single points in r²SCAN and r²SCAN+rVV10 in VASP, with Bader charges by critic2, and r²SCAN's levels on the fine mesh, 3 runs (108 to 109 atoms): 4,348 to 7,448 s each on 32 vCPUs (AMD EPYC).", "a PBEsol single point in VASP, on the coarse mesh, 3 runs (108 to 109 atoms): 1,259 to 2,090 s each on 16 vCPUs (AMD EPYC).", "a RPBE single point in VASP, on the coarse mesh, 3 runs (108 to 109 atoms): 1,387 to 1,595 s each on 16 vCPUs (AMD EPYC).", "a search for forms and paths with the learned potential PET-OMat-S 1.0, which only proposes structures (109 atoms): 459 s on 8 vCPUs (AMD EPYC).", "a search for forms and paths with the learned potential PET-MAD-S 1.6, which only proposes structures (109 atoms): 349 s on 8 vCPUs (Intel Xeon).", "the choice of the next runs, with any further paths from the learned potential PET-OMat-S 1.0, 3 runs: 1 to 2 s each on 4 vCPUs (AMD EPYC, Intel Xeon).", "a r²SCAN single point in VASP, to screen a proposed structure, 3 runs (109 atoms): 1,295 to 1,739 s each on 16 vCPUs (AMD EPYC).", "a r²SCAN relaxation in VASP, with the guest's force constants (109 atoms): 7,053 s on 32 vCPUs (AMD EPYC).", "a r²SCAN search for a saddle in VASP, with the guest's force constants and a descent to its ends (109 atoms): 6,073 s on 32 vCPUs (Intel Xeon).", "PBEsol single points in VASP, with and without spin, 2 runs (109 atoms): 3,303 to 5,340 s each on 16 vCPUs (AMD EPYC, Intel Xeon)."]}